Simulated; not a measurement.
{"material": "R-3m RbTbS₂(10-14) on F-43m ScNiSb(110)", "family": "junctions of semiconductors and insulators", "design": {"substrate": "ScNiSb", "film": "RbTbS2", "fit": 1}, "method": "One abrupt interface between two stoichiometric slabs in vacuum, at 0 K, with the film strained to the substrate. Indices are on the axes of each space group's standard setting. Each crystal was relaxed beforehand in r²SCAN+rVV10 in VASP. The learned potential PET-MAD ranked its faces and endings, and with D3 chose the arrangement, and but for magnetic metals and some other magnets set the film's thinning and inner displacements and each slab's far face, which DFT holds as they are. r²SCAN+rVV10 in our DFT code (PAW, 480 eV, dipole correction) relaxed up to 6 Å on each side of the interface, and the same atoms of each slab alone, for up to three pairs of endings. The values are those of the pair with the highest work of separation less the cost of its two cuts, which is the potential's less what the bare slabs gain in DFT. Band edges are those of the unstrained bulk crystals in HSE06, plus any spin–orbit shift from r²SCAN in VASP, lined up by the atoms' potentials in each slab's middle, and followed to the interface along any field there.", "check_against_measurements": {"summary": "The valence offsets were compared with published measurements on 103 pairs, whatever face was measured, and the conduction offsets on 40, many of them derived from measured gaps. They were 0.91 and 0.93 eV off (root mean square). Half of the valence offsets were within 0.38 eV, but 19 missed by over 1 eV, and the worst by 3.9 eV. Sorted afterwards, those with a face that is said to be made neutral by a partly filled plane, or with a warning of a field, did no better than predicting no change, and those with a gap of over 6 eV were about 1.2 eV off. The work and the dipole are unchecked. About a fifth of the library was added after this comparison: most of its magnets, ordered alloys and semimetals, every crystal of over 24 atoms, and those with Pr, Nd or a noble gas.", "properties": {"valence offset": {"bar": "missed, with a mean error in a change of 0.92 eV, against a bar of 0.35 and 1.76 for predicting no change", "least_change_taken_as_resolved": "0.95 eV"}, "conduction offset": {"bar": "missed, with a mean error in a change of 0.70 eV, against a bar of 0.35 and 1.42 for predicting no change", "least_change_taken_as_resolved": "0.95 eV"}}}, "known_limit": "Where our DFT code holds a lanthanide's 4f shell in the core, it uses pslibrary's PAW files with an added f projector. That projector was set by agreement with VASP, so a repeat in VASP isn't wholly independent. Our DFT code often warns that a k-mesh, which is shifted off Γ, lacks the crystal's symmetry. For 107 bulk crystals with that warning, the HSE06 gaps were within 0.1 eV of VASP's. Its effect on the slabs is untested.", "warnings": ["The 4f electrons of Tb are held in the core, as for a trivalent atom, by pslibrary's PAW files with an added f projector that was set by agreement with VASP.", "Nothing tests how far the two crystals would react in time, or whether this interface could be grown. Other faces, endings or oxygen contents can give very different values."], "substrate": {"formula": "ScNiSb", "space_group": "F-43m", "lattice_lengths_A": [6.066, 6.066, 6.066], "face": "(110)", "cells_in_the_ending": 1, "outer_planes_before_relaxing": "ScNiSb, ScNiSb at 2.1 Å", "on_the_relaxed_bare_face": "each element's outermost atom lies at a depth of 0.0 Å for Sb, 0.2 Å for Sc and 0.3 Å for Ni", "hse06_gap_eV": 0.36, "r2scan_rvv10_gap_without_spin_orbit_coupling_eV": 0.35, "spin_orbit_coupling_included": true, "bare_ionisation_energy_eV": 4.02, "bare_electron_affinity_eV": 3.66}, "film": {"formula": "RbTbS2", "space_group": "R-3m", "lattice_lengths_A": [4.062, 4.062, 22.829], "face": "(10-14)", "cells_in_the_ending": 1, "outer_planes_before_relaxing": "RbTbS, S at 0.4 Å, RbTbS at 3.1 Å", "on_the_relaxed_bare_face": "each element's outermost atom lies at a depth of 0.0 Å for Rb, 0.1 Å for S and 0.6 Å for Tb", "note": "The lattice lengths are the unstrained crystal's, and the bare levels the strained film's.", "hse06_gap_eV": 3.13, "r2scan_rvv10_gap_without_spin_orbit_coupling_eV": 2.59, "spin_orbit_coupling_included": true, "bare_ionisation_energy_eV": 4.98, "bare_electron_affinity_eV": 1.85}, "fit": "3 cells of RbTbS₂(10-14) on 4 of ScNiSb(110), with [20-2-1] along [1-10], in 104.1 Å² and 216 atoms; the film is strained by −0.4% and −4.0% in the plane and +1.2% along its normal", "values": {"valence_offset_eV": -2.21, "conduction_offset_eV": 0.55, "work_of_separation_J_per_m2": 0.73, "shortest_distance_across_A": 2.42, "interface_dipole_eV": -1.26, "alignment": "straddling (type I), with the lower conduction edge in ScNiSb and the higher valence edge in ScNiSb"}, "standard_errors": {}, "definitions": {"valence_offset_eV": "The film's valence edge less the substrate's.", "conduction_offset_eV": "The film's conduction edge less the substrate's.", "work_of_separation_J_per_m2": "The energy to part the interface into two relaxed slabs, with the film still strained.", "shortest_distance_across_A": "The shortest distance between an atom of the substrate and one of the film.", "interface_dipole_eV": "How far joining raises the film's levels against the substrate's, from where a common vacuum level puts them."}, "search": ["the learned potential PET-MAD, with D3's dispersion, relaxed 32 placings, and has a work of separation of 0.84 J/m² for this one", "ScNiSb ends, before relaxing and in one cell of its face, in ScNiSb, ScNiSb at 2.1 Å", "RbTbS₂ ends, before relaxing and in one cell of its face, in RbTbS, S at 0.4 Å, RbTbS at 3.1 Å", "the potential has no spin, and was given Y in place of Tb"], "other_endings": [], "bonding": "shortest distance across 2.42 Å (S–Ni, the film's atom first); contacts within 1.17 times their covalent radii and 0.7 Å of both atoms' shortest: S–Ni 1.0 per nm² at 2.42 Å, S–Sc 3.8 per nm² at 2.55–3.10 Å, Tb–Ni 1.9 per nm² at 3.08–3.13 Å, Tb–Sb 1.0 per nm² at 3.13 Å, Rb–Ni 1.9 per nm² at 3.22–3.49 Å, Rb–Sb 1.9 per nm² at 3.51–3.88 Å, Tb–Sc 1.0 per nm² at 3.73 Å", "structure": {"cell_A": [[8.578, 0.0, 0.0], [0.0, 12.131, 0.0], [0.0, 0.0, 56.0]], "symbols": "Sc Ni Sb Sc Ni Sb Sc Ni Sb Sc Ni Sb Sc Ni Sb Sc Ni Sb Sc Ni Sb Sc Ni Sb Sc Ni Sb Sc Ni Sb Sc Ni Sb Sc Ni Sb Sc Ni Sb Sc Ni Sb Sc Ni Sb Sc Ni Sb Sc Ni Sb Sc Ni Sb Sc Ni Sb Sc Ni Sb Sc Ni Sb Sc Ni Sb Sc Ni Sb Sc Ni Sb Sc Ni Sb Sc Ni Sb Sc Ni Sb Sc Ni Sb Sc Ni Sb Sc Ni Sb Sc Ni Sb Sc Ni Sb Sc Ni Sb Sc Ni Sb Sc Ni Sb Sc Ni Sb Sc Ni Sb Sc Ni Sb Sc Ni Sb Sc Ni Sb Sc Ni Sb Sc Ni Sb Sc Ni Sb Sc Ni Sb S Rb Tb S S Rb Tb S S Rb Tb S S Rb Tb S S Rb Tb S S Rb Tb S S Rb Tb S S Rb Tb S S Rb Tb S S Rb Tb S S Rb Tb S S Rb Tb S S Rb Tb S S Rb Tb S S Rb Tb S S Rb Tb S S Rb Tb S S Rb Tb S S Rb Tb S S Rb Tb S S Rb Tb S", "substrate_atoms": 132, "positions_from_the_learned_potential_A": [[0.0, 12.1, 6.71], [2.14, 4.45, 6.81], [0.0, 3.01, 6.51], [2.15, 3.03, 8.76], [8.58, 1.51, 8.8], [2.14, 6.08, 8.79], [0.0, 0.0, 10.92], [2.14, 4.55, 10.92], [8.58, 3.03, 10.92], [2.14, 3.03, 13.05], [0.0, 1.52, 13.05], [2.14, 0.0, 13.05], [0.0, 6.07, 15.19], [2.14, 4.55, 15.19], [0.0, 3.03, 15.19], [2.14, 3.03, 17.34], [0.0, 1.52, 17.34], [2.14, 0.0, 17.34], [0.0, 0.0, 19.48], [2.14, 4.55, 19.48], [0.0, 3.03, 19.48], [2.14, 3.03, 21.63], [0.0, 1.52, 21.63], [2.14, 0.0, 21.63], [0.02, 12.13, 23.75], [2.13, 4.54, 23.76], [8.58, 3.02, 23.77], [2.14, 3.03, 25.93], [0.02, 1.51, 25.9], [2.12, 0.0, 25.94], [8.56, 12.02, 28.17], [2.05, 4.55, 27.97], [8.57, 2.96, 28.14], [0.0, 6.03, 6.71], [2.14, 10.52, 6.81], [0.0, 9.08, 6.51], [2.15, 9.09, 8.76], [8.58, 7.57, 8.8], [2.14, 0.01, 8.79], [0.0, 6.07, 10.92], [2.14, 10.61, 10.92], [8.58, 9.1, 10.92], [2.14, 9.1, 13.05], [0.0, 7.58, 13.05], [2.14, 6.07, 13.05], [0.0, 12.13, 15.19], [2.14, 10.62, 15.19], [0.0, 9.1, 15.19], [2.14, 9.1, 17.34], [0.0, 7.58, 17.34], [2.14, 6.07, 17.34], [0.0, 6.07, 19.48], [2.14, 10.62, 19.48], [0.0, 9.1, 19.48], [2.14, 9.1, 21.63], [0.0, 7.58, 21.63], [2.14, 6.07, 21.63], [8.56, 6.05, 23.77], [2.14, 10.62, 23.76], [0.01, 9.09, 23.75], [2.16, 9.1, 25.89], [8.57, 7.56, 25.87], [2.11, 6.08, 25.91], [8.55, 6.09, 28.22], [2.18, 10.57, 28.06], [0.01, 9.09, 27.97], [4.29, 12.1, 6.71], [6.43, 4.45, 6.81], [4.29, 3.01, 6.51], [6.44, 3.03, 8.76], [4.29, 1.51, 8.8], [6.43, 6.08, 8.79], [4.29, 0.0, 10.92], [6.43, 4.55, 10.92], [4.29, 3.03, 10.92], [6.43, 3.03, 13.05], [4.29, 1.52, 13.05], [6.43, 0.0, 13.05], [4.29, 6.07, 15.19], [6.43, 4.55, 15.19], [4.29, 3.03, 15.19], [6.43, 3.03, 17.34], [4.29, 1.52, 17.34], [6.43, 0.0, 17.34], [4.29, 0.0, 19.48], [6.43, 4.55, 19.48], [4.29, 3.03, 19.48], [6.43, 3.03, 21.63], [4.29, 1.52, 21.63], [6.43, 0.0, 21.63], [4.28, 12.12, 23.76], [6.43, 4.55, 23.77], [4.28, 3.03, 23.75], [6.44, 3.05, 25.92], [4.28, 1.52, 25.85], [6.47, 0.05, 25.86], [4.33, 12.1, 27.95], [6.4, 4.46, 27.9], [4.23, 3.06, 28.08], [4.29, 6.03, 6.71], [6.43, 10.52, 6.81], [4.29, 9.08, 6.51], [6.44, 9.09, 8.76], [4.29, 7.57, 8.8], [6.43, 0.01, 8.79], [4.29, 6.07, 10.92], [6.43, 10.61, 10.92], [4.29, 9.1, 10.92], [6.43, 9.1, 13.05], [4.29, 7.58, 13.05], [6.43, 6.07, 13.05], [4.29, 12.13, 15.19], [6.43, 10.62, 15.19], [4.29, 9.1, 15.19], [6.43, 9.1, 17.34], [4.29, 7.58, 17.34], [6.43, 6.07, 17.34], [4.29, 6.07, 19.48], [6.43, 10.62, 19.48], [4.29, 9.1, 19.48], [6.43, 9.1, 21.63], [4.29, 7.58, 21.63], [6.43, 6.07, 21.63], [4.29, 6.04, 23.76], [6.44, 10.62, 23.73], [4.28, 9.08, 23.73], [6.44, 9.1, 25.83], [4.27, 7.53, 25.82], [6.41, 6.09, 25.96], [4.1, 6.13, 28.2], [6.47, 10.59, 27.79], [4.34, 9.09, 27.87], [6.61, 11.05, 49.4], [4.08, 9.02, 49.49], [8.3, 9.02, 48.92], [1.6, 11.05, 48.9], [8.34, 9.02, 46.28], [5.85, 11.05, 46.17], [1.64, 11.04, 46.13], [3.43, 0.94, 45.89], [1.51, 11.04, 43.36], [7.63, 9.03, 43.11], [3.34, 9.02, 43.11], [5.17, 11.06, 42.86], [3.28, 9.02, 40.33], [0.82, 11.05, 40.08], [5.11, 11.05, 40.08], [6.94, 0.95, 39.83], [5.05, 11.04, 37.3], [2.59, 9.03, 37.05], [6.88, 9.02, 37.05], [0.13, 11.06, 36.8], [6.77, 9.01, 34.23], [4.32, 11.03, 33.96], [8.56, 11.04, 33.97], [1.83, 0.88, 33.94], [8.49, 11.2, 31.1], [6.11, 9.02, 30.87], [1.69, 8.98, 30.63], [3.18, 11.33, 30.07], [6.61, 2.96, 49.4], [4.08, 0.94, 49.49], [8.3, 0.94, 48.92], [1.6, 2.96, 48.9], [8.34, 0.94, 46.28], [5.85, 2.96, 46.17], [1.64, 2.96, 46.13], [3.43, 4.98, 45.89], [1.51, 2.96, 43.36], [7.63, 0.94, 43.11], [3.34, 0.94, 43.11], [5.17, 2.97, 42.86], [3.28, 0.93, 40.33], [0.82, 2.96, 40.08], [5.11, 2.96, 40.08], [6.94, 4.99, 39.83], [5.05, 2.96, 37.3], [2.59, 0.94, 37.05], [6.88, 0.94, 37.05], [0.13, 2.97, 36.8], [6.75, 0.94, 34.28], [4.28, 2.99, 34.28], [0.01, 3.0, 34.13], [1.84, 5.04, 33.83], [8.5, 3.0, 31.5], [6.08, 1.1, 30.85], [1.72, 1.11, 31.31], [3.61, 2.88, 31.33], [6.61, 7.0, 49.4], [4.08, 4.98, 49.49], [8.3, 4.98, 48.92], [1.6, 7.0, 48.9], [8.34, 4.98, 46.28], [5.85, 7.0, 46.17], [1.64, 7.0, 46.13], [3.43, 9.02, 45.89], [1.51, 7.0, 43.36], [7.63, 4.98, 43.11], [3.34, 4.98, 43.11], [5.17, 7.01, 42.86], [3.28, 4.98, 40.33], [0.82, 7.01, 40.08], [5.11, 7.0, 40.08], [6.94, 9.03, 39.83], [5.05, 7.0, 37.3], [2.59, 4.98, 37.05], [6.88, 4.98, 37.05], [0.13, 7.01, 36.8], [6.76, 5.02, 34.3], [4.29, 7.02, 33.94], [0.04, 7.0, 33.96], [1.81, 9.04, 33.43], [8.55, 6.82, 30.96], [6.06, 4.84, 31.08], [1.88, 4.81, 31.02], [3.61, 6.89, 30.64]], "relaxed_positions_A": [[0.0, 12.1, 6.71], [2.14, 4.45, 6.81], [0.0, 3.01, 6.51], [2.15, 3.03, 8.76], [8.58, 1.51, 8.8], [2.14, 6.08, 8.79], [0.0, 0.0, 10.92], [2.14, 4.55, 10.92], [8.58, 3.03, 10.92], [2.14, 3.03, 13.05], [0.0, 1.52, 13.05], [2.14, 0.0, 13.05], [0.0, 6.07, 15.19], [2.14, 4.55, 15.19], [0.0, 3.03, 15.19], [2.14, 3.03, 17.34], [0.0, 1.52, 17.34], [2.14, 0.0, 17.34], [0.0, 0.0, 19.48], [2.14, 4.55, 19.48], [0.0, 3.03, 19.48], [2.14, 3.03, 21.63], [0.0, 1.52, 21.63], [2.14, 0.0, 21.63], [0.01, 12.12, 23.77], [2.14, 4.55, 23.77], [8.58, 3.02, 23.77], [2.14, 3.03, 25.92], [0.02, 1.48, 25.91], [2.14, 0.0, 25.94], [8.59, 12.04, 28.14], [2.08, 4.55, 27.96], [8.6, 2.97, 28.15], [0.0, 6.03, 6.71], [2.14, 10.52, 6.81], [0.0, 9.08, 6.51], [2.15, 9.09, 8.76], [8.58, 7.57, 8.8], [2.14, 0.01, 8.79], [0.0, 6.07, 10.92], [2.14, 10.61, 10.92], [8.58, 9.1, 10.92], [2.14, 9.1, 13.05], [0.0, 7.58, 13.05], [2.14, 6.07, 13.05], [0.0, 12.13, 15.19], [2.14, 10.62, 15.19], [0.0, 9.1, 15.19], [2.14, 9.1, 17.34], [0.0, 7.58, 17.34], [2.14, 6.07, 17.34], [0.0, 6.07, 19.48], [2.14, 10.62, 19.48], [0.0, 9.1, 19.48], [2.14, 9.1, 21.63], [0.0, 7.58, 21.63], [2.14, 6.07, 21.63], [8.57, 6.05, 23.79], [2.15, 10.62, 23.77], [0.02, 9.09, 23.75], [2.16, 9.1, 25.9], [8.58, 7.54, 25.9], [2.13, 6.09, 25.93], [8.56, 6.11, 28.21], [2.19, 10.6, 28.07], [0.02, 9.11, 27.98], [4.29, 12.1, 6.71], [6.43, 4.45, 6.81], [4.29, 3.01, 6.51], [6.44, 3.03, 8.76], [4.29, 1.51, 8.8], [6.43, 6.08, 8.79], [4.29, 0.0, 10.92], [6.43, 4.55, 10.92], [4.29, 3.03, 10.92], [6.43, 3.03, 13.05], [4.29, 1.52, 13.05], [6.43, 0.0, 13.05], [4.29, 6.07, 15.19], [6.43, 4.55, 15.19], [4.29, 3.03, 15.19], [6.43, 3.03, 17.34], [4.29, 1.52, 17.34], [6.43, 0.0, 17.34], [4.29, 0.0, 19.48], [6.43, 4.55, 19.48], [4.29, 3.03, 19.48], [6.43, 3.03, 21.63], [4.29, 1.52, 21.63], [6.43, 0.0, 21.63], [4.29, 12.12, 23.77], [6.44, 4.55, 23.77], [4.29, 3.03, 23.77], [6.46, 3.05, 25.93], [4.29, 1.49, 25.86], [6.46, 0.05, 25.9], [4.29, 12.1, 27.98], [6.43, 4.49, 27.92], [4.27, 3.07, 28.04], [4.29, 6.03, 6.71], [6.43, 10.52, 6.81], [4.29, 9.08, 6.51], [6.44, 9.09, 8.76], [4.29, 7.57, 8.8], [6.43, 0.01, 8.79], [4.29, 6.07, 10.92], [6.43, 10.61, 10.92], [4.29, 9.1, 10.92], [6.43, 9.1, 13.05], [4.29, 7.58, 13.05], [6.43, 6.07, 13.05], [4.29, 12.13, 15.19], [6.43, 10.62, 15.19], [4.29, 9.1, 15.19], [6.43, 9.1, 17.34], [4.29, 7.58, 17.34], [6.43, 6.07, 17.34], [4.29, 6.07, 19.48], [6.43, 10.62, 19.48], [4.29, 9.1, 19.48], [6.43, 9.1, 21.63], [4.29, 7.58, 21.63], [6.43, 6.07, 21.63], [4.29, 6.04, 23.77], [6.44, 10.62, 23.75], [4.29, 9.09, 23.74], [6.46, 9.08, 25.84], [4.28, 7.53, 25.83], [6.42, 6.09, 25.97], [4.15, 6.15, 28.17], [6.47, 10.58, 27.82], [4.34, 9.11, 27.86], [6.57, 11.05, 49.42], [4.04, 9.03, 49.52], [8.26, 9.03, 48.94], [1.56, 11.05, 48.92], [8.3, 9.03, 46.3], [5.81, 11.05, 46.19], [1.6, 11.05, 46.16], [3.39, 0.94, 45.91], [1.47, 11.05, 43.38], [7.59, 9.03, 43.13], [3.3, 9.03, 43.13], [5.13, 11.06, 42.88], [3.24, 9.03, 40.35], [0.78, 11.06, 40.1], [5.07, 11.05, 40.1], [6.9, 0.95, 39.85], [5.01, 11.05, 37.33], [2.55, 9.03, 37.07], [6.84, 9.03, 37.07], [0.09, 11.06, 36.82], [6.73, 9.02, 34.26], [4.29, 11.05, 33.92], [8.53, 11.04, 33.98], [1.8, 0.89, 33.91], [8.44, 11.17, 31.11], [6.07, 9.0, 30.91], [1.67, 8.99, 30.64], [3.22, 11.3, 30.15], [6.57, 2.96, 49.42], [4.04, 0.94, 49.52], [8.26, 0.94, 48.94], [1.56, 2.96, 48.92], [8.3, 0.94, 46.3], [5.81, 2.96, 46.19], [1.6, 2.96, 46.16], [3.39, 4.99, 45.91], [1.47, 2.96, 43.38], [7.59, 0.95, 43.13], [3.3, 0.94, 43.13], [5.13, 2.97, 42.88], [3.24, 0.94, 40.35], [0.78, 2.97, 40.1], [5.07, 2.96, 40.1], [6.9, 5.0, 39.85], [5.01, 2.96, 37.33], [2.55, 0.95, 37.07], [6.84, 0.94, 37.07], [0.09, 2.97, 36.82], [6.71, 0.94, 34.3], [4.24, 2.98, 34.3], [-0.02, 3.0, 34.14], [1.82, 5.04, 33.85], [8.45, 3.02, 31.52], [6.05, 1.1, 30.87], [1.67, 1.11, 31.25], [3.56, 2.89, 31.35], [6.57, 7.01, 49.42], [4.04, 4.99, 49.52], [8.26, 4.99, 48.94], [1.56, 7.01, 48.92], [8.3, 4.99, 46.3], [5.81, 7.01, 46.19], [1.6, 7.01, 46.16], [3.39, 9.03, 45.91], [1.47, 7.0, 43.38], [7.59, 4.99, 43.13], [3.3, 4.99, 43.13], [5.13, 7.02, 42.88], [3.24, 4.98, 40.35], [0.78, 7.01, 40.1], [5.07, 7.01, 40.1], [6.9, 9.04, 39.85], [5.01, 7.0, 37.33], [2.55, 4.99, 37.07], [6.84, 4.99, 37.07], [0.09, 7.02, 36.82], [6.72, 5.03, 34.32], [4.26, 7.03, 33.96], [0.0, 7.01, 33.97], [1.79, 9.04, 33.46], [8.51, 6.82, 30.99], [6.03, 4.84, 31.1], [1.84, 4.82, 31.07], [3.58, 6.87, 30.61]], "largest_force_eV_per_A": 0.052}, "run_times": ["structure search with the learned potential PET-MAD and D3 (216 atoms): 297 s on 16 vCPUs (AMD EPYC).", "r²SCAN+rVV10 potentials and edges of a bulk crystal in our DFT code, 2 runs (3 to 4 atoms): 5 s each on 16 vCPUs (AMD EPYC).", "HSE06 band edges of a bulk crystal in our DFT code (3 atoms): 17 s on 16 vCPUs (AMD EPYC).", "HSE06 band edges of a bulk crystal in our DFT code (4 atoms): 20 s on 16 vCPUs (AMD EPYC).", "r²SCAN+rVV10 relaxation of a slab in our DFT code, 3 runs (84 to 216 atoms): 56 to 1,451 s each on 16 vCPUs (AMD EPYC, Intel Xeon).", "r²SCAN+rVV10 single point of a slab in our DFT code, 3 runs (84 to 216 atoms): 43 to 679 s each on 16 vCPUs (AMD EPYC)."]}